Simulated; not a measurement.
{"material": "Fm-3m Th(111) on P2₁/c Ba₂TiO₄(010)", "family": "metals on semiconductors and insulators", "design": {"substrate": "Ba2TiO4", "film": "Th", "fit": 1}, "method": "One abrupt interface between two stoichiometric slabs in vacuum, at 0 K, with the film strained to the substrate. Indices are on the axes of each space group's standard setting. Each crystal was relaxed beforehand in r²SCAN+rVV10 in VASP. The learned potential PET-MAD ranked its faces and endings, and with D3 chose the arrangement, and but for magnetic metals and some other magnets set the film's thinning and inner displacements and each slab's far face, which DFT holds as they are. r²SCAN+rVV10 in our DFT code (PAW, 480 eV, dipole correction) relaxed up to 6 Å on each side of the interface, and the same atoms of each slab alone, for up to three pairs of endings. The values are those of the pair with the highest work of separation less the cost of its two cuts, which is the potential's less what the bare slabs gain in DFT. Band edges are those of the unstrained bulk crystals in HSE06, plus any spin–orbit shift from r²SCAN in VASP, lined up by the atoms' potentials in each slab's middle, and followed to the interface along any field there.", "check_against_measurements": {"summary": "The barriers were compared with published measurements on 249 pairs, whatever face was measured and with a pair's two barriers related by its measured gap, and were 0.45 eV off for electrons and 0.53 for holes (root mean square), with the largest misses on wide gaps. Their differences between two substrates under one metal beat predicting none, though for electrons only narrowly without the gaps of over 5 eV, but those between two metals on one substrate didn't: they were 0.44 eV off against 0.38, though 70% of those measured at 0.2 eV or more had the right sign. The works were compared with those of 62 pairs, mostly from liquid drops on ceramics or glass and then raised by 28% (the median by which the solid metals' calculated surface energies exceed their liquids' measured surface tensions), and were 0.76 J/m² too high on average, most of all on nitrides, SiC and diamond, and their differences were worse than predicting none (1.04 against 0.54 J/m²). The dipole is unchecked. Where two metals' barriers were calculated to differ by 0.65 eV or more, the measured difference was typically a third of that, so a ranking of metals is the calculation's, and may not hold in real contacts. The 25 electron barriers that were calculated at 0.6 eV or less, with 1.5 eV or more for holes, were 0.5 eV too low on average. About a fifth of the library was added after this comparison: most of its magnets, ordered alloys and semimetals, every crystal of over 24 atoms, and those with Pr, Nd or a noble gas. Eleven electron barriers with those metals, seven of them Cr's, were then 0.77 eV off, or 0.43 without Cr on BN, which was 2.2 eV too low. Three more were stopped unfinished.", "properties": {"electron barrier": {"bar": "missed, with an error in a change of substrate of 0.63 eV, against a bar of 0.40 and 1.31 for predicting no change", "least_change_taken_as_resolved": "0.65 eV"}, "hole barrier": {"bar": "missed, with an error in a change of substrate of 0.80 eV, against a bar of 0.40 and 1.71 for predicting no change", "least_change_taken_as_resolved": "0.8 eV"}}, "failed": {"a barrier's change between two metals on one substrate": "an error of 0.44 eV, against a bar of 0.40 and 0.38 for predicting no change", "work of separation": "an error in a change of 1.04 J/m², against a bar of 0.45 and 0.54 for predicting no change"}}, "known_limit": "Against measurements of liquid metals on crystals with a gap, this method's works of separation did worse than predicting no change. They are those of ideal, clean faces, and can be many times the measured ones, above all on diamond, SiC and nitrides.", "warnings": ["Only those faces of Ba₂TiO₄ that have small cells were tried, so it may have one of lower energy.", "Nothing tests how far the two crystals would react in time, or whether this interface could be grown. Other faces, endings or oxygen contents can give very different values."], "caution": "Some of these results are doubtful; see the notes after them.", "substrate": {"formula": "Ba2TiO4", "space_group": "P2_1/c", "lattice_lengths_A": [6.095, 7.654, 11.82], "face": "(010)", "cells_in_the_ending": 1, "outer_planes_before_relaxing": "BaO, BaO₂ at 1.4 Å, TiO at 1.8 Å, TiO at 2.2 Å (the cut goes through a plane of Ba₂O₂, and leaves it partly filled, with BaO)", "on_the_relaxed_bare_face": "each element's outermost atom lies at a depth of 0.0 Å for O, 0.1 Å for Ba and 1.6 Å for Ti", "hse06_gap_eV": 5.76, "r2scan_rvv10_gap_without_spin_orbit_coupling_eV": 4.77, "spin_orbit_coupling_included": true, "bare_ionisation_energy_eV": 5.32, "bare_electron_affinity_eV": -0.44}, "film": {"formula": "Th", "space_group": "Fm-3m", "lattice_lengths_A": [5.022, 5.022, 5.022], "face": "(111)", "cells_in_the_ending": 1, "outer_planes_before_relaxing": "Th, Th at 2.9 Å", "note": "The lattice lengths are the unstrained crystal's, and the bare levels the strained film's.", "bare_work_function_eV": 3.66}, "fit": "6 cells of Th(111) on 1 of Ba₂TiO₄(010), with [1-21] along [100], in 63.9 Å² and 94 atoms; the film is strained by +1.7% and −4.2% in the plane and +0.6% along its normal", "values": {"electron_barrier_eV": 1.41, "hole_barrier_eV": 4.35, "work_of_separation_J_per_m2": 0.84, "shortest_distance_across_A": 2.34, "interface_dipole_eV": 2.69}, "standard_errors": {}, "definitions": {"electron_barrier_eV": "The substrate's conduction edge less the Fermi level.", "hole_barrier_eV": "The Fermi level less the substrate's valence edge.", "work_of_separation_J_per_m2": "The energy to part the interface into two relaxed slabs, with the film still strained.", "shortest_distance_across_A": "The shortest distance between an atom of the substrate and one of the film.", "interface_dipole_eV": "How far joining raises the film's levels against the substrate's, from where a common vacuum level puts them."}, "search": ["the learned potential PET-MAD, with D3's dispersion, relaxed 32 placings, and has a work of separation of 0.82 J/m² for this one", "Ba₂TiO₄ ends, before relaxing and in one cell of its face, in BaO, BaO₂ at 1.4 Å, TiO at 1.8 Å, TiO at 2.2 Å (the cut goes through a plane of Ba₂O₂, and leaves it partly filled, with BaO)"], "other_endings": [], "bonding": "shortest distance across 2.34 Å (Th–O, the film's atom first); contacts within 1.17 times their covalent radii and 0.7 Å of both atoms' shortest: Th–O 4.7 per nm² at 2.34–2.67 Å, Th–Ba 4.7 per nm² at 3.45–3.94 Å", "structure": {"cell_A": [[6.096, 0.0, 0.0], [-0.626, 10.478, 0.0], [0.0, 0.0, 43.2]], "symbols": "O Ba Ba O O Ti O O Ti O O Ba O Ba Ba O Ba O O Ti O O Ti O O Ba O Ba Ba O Ba O O Ti O O Ti O O Ba O Ba Ba O Ba O O Ti O O Ti O O Ba O Ba Ba O Ba O O Ti O O Ti O O Ba Ba O Th Th Th Th Th Th Th Th Th Th Th Th Th Th Th Th Th Th Th Th Th Th Th Th", "substrate_atoms": 70, "positions_from_the_learned_potential_A": [[0.39, 10.22, 6.67], [1.24, 2.2, 6.74], [1.26, 6.39, 7.86], [2.53, 4.06, 7.92], [4.89, 5.83, 8.07], [0.96, 9.76, 8.28], [5.38, 2.82, 8.16], [2.45, 8.73, 8.51], [4.25, 4.24, 8.59], [2.01, 0.94, 8.98], [-0.35, 9.04, 9.32], [4.63, 0.5, 9.21], [1.39, 5.98, 10.31], [1.42, 3.17, 10.4], [4.06, 7.26, 10.27], [4.08, 4.38, 10.38], [0.89, 9.66, 11.63], [5.98, 1.44, 11.72], [3.54, 9.71, 11.76], [1.1, 6.11, 12.07], [3.05, 1.96, 12.18], [-0.31, 7.2, 12.42], [4.46, 0.87, 12.53], [0.79, 4.47, 12.83], [2.63, 6.69, 12.87], [4.2, 4.45, 13.01], [0.73, 9.77, 14.13], [1.25, 2.08, 14.21], [4.22, 8.4, 14.22], [4.74, 0.71, 14.3], [1.27, 6.03, 15.42], [2.84, 3.79, 15.56], [4.68, 6.01, 15.6], [1.01, 9.61, 15.9], [5.78, 3.28, 16.01], [2.42, 8.52, 16.25], [4.37, 4.37, 16.35], [1.94, 0.77, 16.66], [-0.52, 9.03, 16.7], [4.63, 0.79, 16.84], [1.38, 5.95, 17.96], [1.48, 3.16, 18.04], [3.99, 7.32, 18.04], [4.09, 4.53, 18.12], [0.84, 9.69, 19.25], [5.99, 1.45, 19.38], [3.53, 9.71, 19.42], [1.1, 6.11, 19.73], [3.05, 1.96, 19.84], [-0.23, 7.3, 20.1], [4.47, 0.87, 20.16], [0.75, 4.48, 20.54], [2.66, 6.57, 20.51], [4.2, 4.36, 20.64], [1.37, 9.97, 21.98], [1.26, 2.02, 21.87], [3.98, 8.38, 21.74], [4.94, 0.74, 21.89], [1.21, 5.56, 23.06], [3.01, 3.54, 23.2], [4.64, 5.88, 23.31], [1.07, 9.38, 23.65], [5.81, 3.37, 23.89], [2.06, 7.86, 23.77], [4.3, 4.32, 24.17], [2.25, 0.18, 24.89], [5.38, 9.17, 23.88], [4.77, 0.97, 24.43], [4.08, 7.55, 25.29], [3.61, 4.86, 25.86], [5.18, 2.76, 36.53], [3.79, 3.93, 33.69], [2.64, 5.46, 30.66], [4.92, 5.18, 27.98], [4.76, 9.75, 36.53], [4.0, 0.44, 33.69], [2.79, 2.0, 30.58], [5.09, 1.88, 28.22], [2.23, 1.01, 36.53], [0.85, 2.18, 33.69], [5.86, 3.76, 30.92], [1.94, 3.8, 27.34], [4.97, 6.25, 36.53], [3.59, 7.42, 33.69], [2.31, 9.06, 30.86], [4.42, 9.01, 28.41], [1.82, 8.0, 36.53], [0.43, 9.17, 33.69], [6.05, 0.28, 30.97], [1.99, 0.16, 27.23], [2.02, 4.51, 36.53], [0.64, 5.68, 33.69], [5.54, 7.22, 30.98], [1.33, 7.31, 28.14]], "relaxed_positions_A": [[0.39, 10.22, 6.67], [1.24, 2.2, 6.74], [1.26, 6.39, 7.86], [2.53, 4.06, 7.92], [4.89, 5.83, 8.07], [0.96, 9.76, 8.28], [5.38, 2.82, 8.16], [2.45, 8.73, 8.51], [4.25, 4.24, 8.59], [2.01, 0.94, 8.98], [-0.35, 9.04, 9.32], [4.63, 0.5, 9.21], [1.39, 5.98, 10.31], [1.42, 3.17, 10.4], [4.06, 7.26, 10.27], [4.08, 4.38, 10.38], [0.89, 9.66, 11.63], [5.98, 1.44, 11.72], [3.54, 9.71, 11.76], [1.1, 6.11, 12.07], [3.05, 1.96, 12.18], [-0.31, 7.2, 12.42], [4.46, 0.87, 12.53], [0.79, 4.47, 12.83], [2.63, 6.69, 12.87], [4.2, 4.45, 13.01], [0.73, 9.77, 14.13], [1.25, 2.08, 14.21], [4.22, 8.4, 14.22], [4.74, 0.71, 14.3], [1.27, 6.03, 15.42], [2.84, 3.79, 15.56], [4.68, 6.01, 15.6], [1.01, 9.61, 15.9], [5.78, 3.28, 16.01], [2.42, 8.52, 16.25], [4.37, 4.37, 16.35], [1.94, 0.77, 16.66], [-0.52, 9.03, 16.7], [4.63, 0.79, 16.84], [1.38, 5.95, 17.96], [1.48, 3.16, 18.04], [3.99, 7.32, 18.04], [4.09, 4.53, 18.12], [0.84, 9.69, 19.25], [5.99, 1.45, 19.38], [3.53, 9.71, 19.42], [1.1, 6.11, 19.73], [3.05, 1.96, 19.84], [-0.24, 7.31, 20.06], [4.47, 0.87, 20.17], [0.77, 4.48, 20.53], [2.68, 6.6, 20.44], [4.19, 4.39, 20.69], [1.33, 9.99, 21.92], [1.25, 2.02, 21.87], [3.99, 8.38, 21.75], [4.91, 0.75, 21.9], [1.19, 5.55, 23.19], [3.0, 3.55, 23.1], [4.62, 5.84, 23.24], [1.08, 9.38, 23.6], [5.78, 3.35, 23.84], [2.09, 7.88, 23.67], [4.27, 4.3, 24.12], [2.28, 0.12, 24.9], [5.4, 9.13, 23.84], [4.8, 0.95, 24.46], [4.07, 7.51, 25.24], [3.48, 4.84, 25.78], [5.23, 2.71, 36.66], [3.84, 3.88, 33.81], [2.73, 5.41, 30.77], [4.95, 5.25, 27.97], [4.81, 9.69, 36.66], [4.05, 0.38, 33.81], [2.82, 1.99, 30.69], [5.03, 1.87, 28.13], [2.28, 0.96, 36.66], [0.9, 2.13, 33.81], [5.93, 3.71, 30.88], [2.02, 3.73, 27.31], [5.02, 6.2, 36.66], [3.63, 7.37, 33.81], [2.42, 9.05, 30.94], [4.51, 8.88, 28.38], [1.86, 7.94, 36.66], [0.48, 9.12, 33.81], [6.08, 0.26, 30.96], [2.09, 0.16, 27.23], [2.07, 4.45, 36.66], [0.69, 5.62, 33.81], [5.6, 7.19, 31.05], [1.48, 7.28, 28.21]], "largest_force_eV_per_A": 0.076}, "notes_on_the_results": {"warnings": ["Ba₂TiO₄'s bare levels, and so the dipole, are those of its partly filled plane, and may be far from a real surface's. So may the line-up, where the crystals hardly bond."]}, "run_times": ["structure search with the learned potential PET-MAD and D3 (94 atoms): 215 s on 16 vCPUs (AMD EPYC).", "r²SCAN+rVV10 potentials and edges of a bulk crystal in our DFT code (28 atoms): 15 s on 16 vCPUs (AMD EPYC).", "HSE06 band edges of a bulk crystal in our DFT code (28 atoms): 9 s on 60 vCPUs (AMD EPYC).", "r²SCAN+rVV10 relaxation of a slab in our DFT code, 2 runs (24 to 94 atoms): 302 to 3,329 s each on 16 vCPUs (Intel Xeon).", "r²SCAN+rVV10 single point of a slab in our DFT code, 2 runs (24 to 94 atoms): 158 to 3,137 s each on 16 vCPUs (Intel Xeon).", "r²SCAN+rVV10 relaxation of a slab in our DFT code (70 atoms): 84 s on 16 vCPUs (Intel Xeon).", "r²SCAN+rVV10 single point of a slab in our DFT code (70 atoms): 178 s on 16 vCPUs (Intel Xeon)."]}